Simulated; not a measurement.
{"reaction": "SiH3N(CH3)2 + Al(N(CH3)2)3 → SiH2(N(CH3)2)2 + AlH(N(CH3)2)2", "what": "Exchange of ligands in the gas: H on Si changes places with N(CH3)2 on the Al of Al(N(CH3)2)3.", "about": "One reaction of two uncharged molecules in the gas. The first is a precursor for atomic layer or chemical vapour deposition, a fragment of one or the product of its earlier exchanges, and the other a co-reactant, etchant, by-product or radical that it may meet. Such reactions run where doses overlap, and are only analogues of those on a surface. The reaction was listed by rule, so the same pair may react faster in another way, and its molecules may never have been made. Each is taken as a monomer, though some, such as BH3 and many of Al's, dimerise. Formulas show which atoms are joined, and no multiple bonds.", "method": {"program": "PySCF 2.15.1, in Gaussian basis sets with density fitting. Elements beyond Kr have scalar-relativistic core potentials, and lighter ones no relativity.", "search": "The learned potential OrbMol-v2 searched each molecule's shapes, conformers and spins. It sought the path from random guesses with the bonds half made, and by drawing the free molecules together, and followed each saddle down on both sides. Isomers of one complex are taken to interconvert freely.", "structures": "The lowest few forms of each molecule and the lowest path's saddles were relaxed in ωB97X-D3(BJ), in def2-TZVP with def2-SVP on C and H. So were that path's intermediates, and the reactants' complex and the deepest one where the potential binds them by over 34 kJ/mol, in one whole spin. That functional also gave the harmonic vibrations (by finite differences), the dipoles, the Mayer bond orders and the Hirshfeld charges, whose free atoms are spherical, spin-restricted Hartree–Fock ones.", "energies": "Single points on those structures in def2-TZVPD, with no counterpoise correction. ωB97M-V is the main method, and each molecule has the spin that is lowest in it. Open shells are unrestricted, and so is a singlet saddle, pair's complex or molecule with a partly filled d shell, where ωB97X-D3(BJ) finds that lower. Those states were tested for stability only in that functional, from which the others start. The d⁰ molecules of Cr, Ru and Os were tested too, unless a doubt says otherwise, but are taken as open shells only where all four functionals prefer that by 8 kJ/mol or more, since exact exchange favours it. Other singlet molecules are restricted and untested. r²SCAN has no exact exchange, and usually puts barriers too low. Spin–orbit coupling is left out, but for the levels of free O, OH and halogen atoms, which are from separate first-order PBE0 runs in our DFT code.", "thermal_terms": "Ideal gases at 1 bar, of rigid rotors with unscaled harmonic vibrations, each in one conformer. The entropy of modes under about 100 cm⁻¹ is damped by Grimme's formula. All the methods share these terms.", "rates": "Transition-state theory from the free reactants over each saddle, with Eckart's tunnelling. That is in series with their meeting, as hard spheres 5 Å across, and with the products' parting, by detailed balance with such a meeting (or for a single product, with its falling apart at kT/h). They're forward rates, in the limit of high pressure, with any complex in a steady state. An error of 10 kJ/mol changes one eightfold at 300 °C. The shared entropies' error can be tenfold too, and isn't in the spread."}, "known_errors": ["Against measurements on small molecules, ωB97M-V missed three of our five marks. Its reaction enthalpies are off by 7 kJ/mol on average (8%) in 27 cases with no transition metal, which passed, and by 20 (24%) in 14 with one, which missed. Its 16 rates of abstraction are off threefold on average, which passed. Its 12 other rates are off twentyfold, and their changes between like cases by 106%, which missed. The worst are its only two of transition metals: Ti(NMe2)4 with NH3 is ten million times too slow, for no known reason, and Fe(CO)4 with H2, which changes spin, 20,000 times too fast. Its 20 activation energies are off by 7 kJ/mol (42%), which missed. In that order CCSD(T), which lacks that Ti case, is off by 6%, 16%, elevenfold, eightfold and 21%. Four more cases have no calculated rate. Nearly all the rates are of silanes and germanes, and none is of Mo, W, Ru, Rh or Ir, nor of an exchange between centres, a silylation, an addition to an oxo or a transfer of O.", "In 47 random cases with a rate, most of them small, a separate search from other random starts gave one over ten times higher in 1 (2%), by 300,000 times, and over ten times lower in 2.", "DFT refines only the potential's lowest saddle for a stage, unless that fails. "], "molecules": {"SiH3N(CH3)2": {"spin": "singlet", "reacting_bonds": ["Si–H 1.49 Å, order 0.95"], "charges_e": ["Si +0.34"], "dipole_D": 1.06, "symmetry_number": 1}, "Al(N(CH3)2)3": {"spin": "singlet", "reacting_bonds": ["Al–N 1.78 Å, order 1.11"], "charges_e": ["Al +0.58"], "dipole_D": 0.0, "symmetry_number": 6}, "SiH2(N(CH3)2)2": {"spin": "singlet", "reacting_bonds": ["Si–N 1.71 Å, order 1.12"], "charges_e": ["Si +0.38"], "dipole_D": 0.93, "symmetry_number": 2}, "AlH(N(CH3)2)2": {"spin": "singlet", "reacting_bonds": ["Al–H 1.58 Å, order 0.98"], "charges_e": ["Al +0.53"], "dipole_D": 0.94, "symmetry_number": 2}}, "reaction_enthalpy_at_298_K_kJ_mol": {"ωB97M-V": 5.4, "PW6B95-D3(BJ)": 7.1, "PBE0-D3(BJ)": 4.6, "r²SCAN-D4": 8.4, "range": "3.8 kJ/mol, of values near zero", "signs": "agree"}, "of_which_zero_point_kJ_mol": -0.5, "reaction_entropy_at_298_K_J_mol_K": 11.1, "ωB97M-V_reaction_free_energy_at_1_bar_kJ_mol": {"100 °C": 1.5, "200 °C": 0.7, "300 °C": 0.1, "400 °C": -0.6}, "paths": [{"whole_spin": "singlet", "tries": 224, "path": "The lowest found. A lower one may exist.", "stages": [{"saddle_between": "the reactants' complex and the products' complex, by descents on the potential, whose saddle is like this one", "imaginary_mode_cm-1": "126i", "enthalpy_over_the_free_reactants_at_298_K_kJ_mol": {"ωB97M-V": -7.5, "PW6B95-D3(BJ)": -14.4, "PBE0-D3(BJ)": -13.2, "r²SCAN-D4": -6.6, "range": "7.8 kJ/mol, 75% of their mean size", "signs": "agree"}, "of_which_zero_point_kJ_mol": 11.3, "entropy_at_298_K_J_mol_K": -222.0, "parting": ["Si–H 1.81 Å, order 0.35", "Al–N 2.53 Å, order 0.22"], "forming": ["Si–N 1.76 Å, order 0.99", "Al–H 1.72 Å, order 0.54"], "other_bonds_between_the_two": ["N–Al 2.00 Å, order 0.55", "Si–Al 2.58 Å, order 0.16"], "charge_on_the_first_reactants_atoms_e": 0.07, "structure_Å": "C 0.00 0.00 0.00; H 0.46 -0.95 0.34; H 0.78 0.66 -0.39; H -0.70 -0.22 -0.82; N -0.71 0.67 1.10; C -1.86 -0.14 1.55; H -2.59 -0.26 0.74; H -1.53 -1.13 1.89; H -2.36 0.37 2.39; Si 0.33 1.21 2.50; H 1.50 0.28 2.26; H -1.09 2.32 2.66; H -0.06 0.81 3.88; Al -1.21 2.61 0.97; C 2.34 2.72 1.36; H 2.33 1.95 0.59; H 3.19 2.52 2.04; H 2.52 3.69 0.86; N 1.06 2.76 2.07; C 1.01 3.85 3.04; H 0.03 3.86 3.53; H 1.16 4.82 2.54; H 1.79 3.75 3.81; C -0.86 2.68 -1.84; H -1.45 3.42 -2.43; H -0.01 2.36 -2.48; H -1.52 1.80 -1.71; N -0.43 3.19 -0.57; C 0.27 4.45 -0.70; H 1.20 4.35 -1.31; H -0.34 5.23 -1.20; H 0.57 4.84 0.28; C -3.63 3.75 -0.05; H -2.92 4.03 -0.84; H -4.42 3.12 -0.52; H -4.12 4.68 0.29; N -2.95 3.07 1.03; C -3.85 2.80 2.13; H -3.30 2.40 2.99; H -4.37 3.72 2.47; H -4.64 2.07 1.86"}], "lowest_complexes_found": [{"what": "the reactants' complex", "enthalpy_over_the_free_reactants_at_298_K_kJ_mol": {"ωB97M-V": -89.1, "PW6B95-D3(BJ)": -86.1, "PBE0-D3(BJ)": -89.6, "r²SCAN-D4": -84.4, "range": "5.2 kJ/mol, 6% of their mean size", "signs": "agree"}, "entropy_at_298_K_J_mol_K": -206.4, "parting": ["Si–H 1.49 Å, order 0.93", "Al–N 1.90 Å, order 0.75"], "forming": ["Si–N 2.17 Å, order 0.43", "Al–H 3.31 Å, order 0.04"], "other_bonds_between_the_two": ["N–Al 1.98 Å, order 0.61"], "charge_on_the_first_reactants_atoms_e": 0.06}]}], "rates": {"°C": [100, 200, 300, 400], "log10_rate_constant_cm3_per_molecule_and_s": {"ωB97M-V": [-17.0, -17.0, -17.0, -17.0], "PW6B95-D3(BJ)": [-16.0, -16.2, -16.4, -16.4], "PBE0-D3(BJ)": [-16.2, -16.4, -16.5, -16.5], "r²SCAN-D4": [-17.1, -17.1, -17.1, -17.0], "range": [1.1, 0.9, 0.7, 0.6]}, "ωB97M-V_log10_chance_per_collision": [-7.5, -7.5, -7.6, -7.6], "ωB97M-V_limited_at_300_°C_by": "a saddle", "ωB97M-V_tunnelling_factor_at_the_highest_saddle": [1.0, 1.0, 1.0, 1.0]}, "doubts": ["Some of these results are doubtful; see the notes after them."], "notes_on_the_results": {"doubts": ["DFT didn't confirm the potential's lowest saddle for a stage of the singlet path, so the one given is from its next, which was up to 39 kJ/mol higher.", "Its highest saddle lies below the free reactants in electronic energy, where transition-state theory overstates the rate. No barrier was sought on the way into the complex before it."]}, "run_times": ["search over shapes, conformers and spins, with the learned potential OrbMol-v2, 3 runs (13 to 21 atoms): 20 to 109 s each on 4 vCPUs (AMD EPYC).", "ωB97X-D3(BJ) relaxations and vibrations, and single points in four functionals, in PySCF (13 atoms): 245 s on 4 vCPUs (AMD EPYC).", "search over shapes, conformers and spins, with the learned potential OrbMol-v2 (28 atoms): 123 s on 16 vCPUs (AMD EPYC).", "ωB97X-D3(BJ) relaxations and vibrations, and single points in four functionals, in PySCF (28 atoms): 1,302 s on 16 vCPUs (AMD EPYC).", "ωB97X-D3(BJ) relaxations and vibrations, and single points in four functionals, in PySCF, 2 runs (20 to 21 atoms): 731 to 1,255 s each on 8 vCPUs (AMD EPYC, Intel Xeon).", "search for a reaction's path, with the learned potential OrbMol-v2, 2 runs (41 atoms): 2,747 to 5,402 s each on 16 vCPUs (AMD EPYC).", "ωB97X-D3(BJ) saddle search and vibrations, and single points in four functionals, in PySCF (41 atoms): 9,404 s on 32 vCPUs (AMD EPYC).", "ωB97X-D3(BJ) relaxation of a complex, its vibrations, and single points in four functionals, in PySCF (41 atoms): 4,599 s on 32 vCPUs (AMD EPYC)."]}